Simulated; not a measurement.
{"formula": "PbGd2Si2S8", "space_group": "Cc", "property": "Bader charges", "method": {"name": "r²SCAN, with Bader's analysis of the density", "program": "our DFT code", "known_error": "In our tests on over 100 crystals, our DFT code's and VASP's mean charges of an element differed by 0.01 e in the median, and by about 0.3 e at most, in perchlorates, where our DFT code's match a calculation with all the electrons."}, "notes": ["Sites are numbered by element in the order of the structure's list, and are given only where an element's atoms differ by 0.05 e or more.", "A Bader charge is not an oxidation state: in a salt it's usually smaller, and in an alloy it also counts how the atoms share the space.", "Our own script averages the atoms' charges, and gives any maximum of the density on a bond between two like atoms of a non-metal or metalloid to those atoms.", "The values leave out spin–orbit coupling.", "The remaining notes are on the crystal's structure and ground state.", "The gap in r²SCAN is typically 20 to 30% too narrow, by our tests.", "With spin–orbit coupling a gap in r²SCAN is usually too narrow, so it needn't be nearer the real one than the gap without.", "r²SCAN can choose the wrong magnetic order, or give one to a crystal that really has none."], "caution": "The crystal's structure or ground state is in some doubt; see the notes after the results.", "values": {"mean_charges_e": {"Pb": 1.18, "Gd": 1.99, "Si": 2.72, "S": -1.32}, "charges_of_unlike_sites_e": {"S1": -1.26, "S2": -1.3, "S3": -1.36, "S4": -1.33, "S5": -1.34, "S6": -1.33, "S7": -1.34, "S8": -1.34}, "mean_basin_volumes_Å3": {"Pb": 25.3, "Gd": 17.2, "Si": 5.3, "S": 29.0}}, "structure": {"cell": {"a": 15.252, "b": 9.06, "c": 10.039, "beta": 119.29}, "sites": [["Pb", "4a", 0, 0.0779, 0], ["Gd", "4a", 0.1671, 0.4393, 0.4828], ["Gd", "4a", 0.3221, 0.0988, 0.9913], ["Si", "4a", 0.0793, 0.2694, 0.7178], ["Si", "4a", 0.2546, 0.2355, 0.2619], ["S", "4a", 0.0993, 0.0597, 0.8224], ["S", "4a", 0.1091, 0.3249, 0.1767], ["S", "4a", 0.2275, 0.3508, 0.7926], ["S", "4a", 0.2583, 0.0147, 0.1969], ["S", "4a", 0.3242, 0.2402, 0.5039], ["S", "4a", 0.3264, 0.3646, 0.165], ["S", "4a", 0.498, 0.0907, 0.2854], ["S", "4a", 0.4998, 0.231, 0.9754]], "relaxed_in": "r²SCAN", "starting_structure": "a guess, made by putting other elements into another crystal's structure, and relaxing or resizing it with learned potentials"}, "ground_state": {"method": "r²SCAN", "program": "our DFT code", "energy_above_hull_meV_per_atom": 0, "magnetic_order": "antiferromagnetic", "kind_of_order_is_decided_in_this_method": false}, "notes_on_the_results": {"notes": ["The remaining notes are on the crystal's structure and ground state.", "The magnetic order is undecided, since the lowest states are too close to rank with confidence."]}, "run_times": {"this_property": ["Our DFT code, r²SCAN single point with Bader charges (26 atoms, 72 k-points, spin-polarised): 3.2 min on 16 vCPUs (Intel Xeon)."]}}